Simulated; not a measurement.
{"formula": "La5Ni2In4", "space_group": "Pbam", "property": "orbital make-up of the electronic states", "method": {"name": "r²SCAN, with Löwdin's projections of the states", "program": "our DFT code", "known_error": "In our tests on 61 crystals, our DFT code and VASP agreed within 0.05 eV on a centre and 1 point on a share nine times in ten, but another choice of orbitals often changes a share by 10 to 60% of itself, and typically moves a centre by 0.1 eV, or by 0.3 for an early metal's d and 0.7 for a metal's p."}, "notes": ["Our DFT code projects the states on free atoms' orbitals, made orthogonal by Löwdin's method, and our own script averages over energy, so counts and shares are approximate.", "A shell's centre is the mean energy of the middle 80% of its filled states, over all its element's atoms, and its marks are the means around their 10% and 90% points. Its count includes its share of the bonds, so a formally empty shell has one too.", "Energies are from the Fermi level, and states are counted down to −12 eV, or −17 for La 5d, In 5s and In 5p. A shell may have gaps between its marks, so its centre is a mean and needn't be a level. Weight in a distant band can pull a mark far out, and the centre too.", "Densities of states are of both spins, and are converged to about 5%, except beside narrow peaks and in dips. Those at the Fermi level are averaged over about 0.1 eV, so beside a steep edge they take in its tail.", "The rest of the states lies in shells that aren't named, such as most elements' outer s, or in no orbital, as between the atoms. Most metals' empty p shells aren't projected on, so their neighbours' counts and shares take in part of that weight.", "The d shell of La is wide enough to take in part of the neighbours' states, so its weight in the filled states and at the Fermi level can be too high.", "The f shell of La is empty in the free atom, so its count is mixed in from other states, and its weight in the filled states and at the Fermi level depends much on the projection.", "These states are calculated without spin–orbit coupling, which would split In 5p."], "caution": "The crystal's structure or ground state is in some doubt; see the notes after the results.", "values": {"filled_shells": {"La 5d": {"electrons_per_atom": 2.2, "centre_eV": -1.89, "lower_mark_eV": -5.0, "upper_mark_eV": -0.3}, "La 4f": {"electrons_per_atom": 0.2, "centre_eV": -1.22, "lower_mark_eV": -2.9, "upper_mark_eV": -0.2}, "Ni 3d": {"electrons_per_atom": 8.9, "centre_eV": -1.87, "lower_mark_eV": -2.3, "upper_mark_eV": -1.2}, "In 5s": {"electrons_per_atom": 1.2, "centre_eV": -5.49, "lower_mark_eV": -6.6, "upper_mark_eV": -3.3}, "In 5p": {"electrons_per_atom": 2.0, "centre_eV": -1.66, "lower_mark_eV": -4.1, "upper_mark_eV": -0.4}}, "states_at_the_fermi_level_per_eV_per_atom": 0.7, "mean_states_per_eV_per_atom_in_ranges_from_the_fermi_level": {"−1.5 to 0 eV": 0.82, "−0.3 to 0 eV": 0.65, "0 to 0.3 eV": 0.67, "0 to 1.5 eV": 0.87}, "shares_at_the_fermi_level_percent": {"La 5d": 56, "In 5p": 22, "Ni 3d": 6, "La 4f": 6, "In 5s": 1, "the rest": 8}, "states_at_the_fermi_level_per_eV_per_atom_of_its_element": {"La 5d": 0.87, "La 4f": 0.097, "Ni 3d": 0.25, "In 5s": 0.028, "In 5p": 0.42}}, "structure": {"cell": {"a": 8.336, "b": 18.56, "c": 3.807}, "sites": [["La", "2a", 0, 0, 0], ["La", "4g", 0.1207, 0.4126, 0], ["La", "4g", 0.2508, 0.2262, 0], ["Ni", "4h", 0.0075, 0.3055, 0.5], ["In", "4h", 0.0529, 0.8482, 0.5], ["In", "4h", 0.208, 0.5743, 0.5]], "relaxed_in": "r²SCAN", "starting_structure": "a guess, made by putting other elements into another crystal's structure, and relaxing or resizing it with learned potentials"}, "ground_state": {"method": "r²SCAN", "program": "our DFT code", "energy_above_hull_meV_per_atom": 2, "magnetic_order": "ferromagnetic", "kind_of_order_is_decided_in_this_method": false}, "notes_on_the_results": {"notes": ["Within 1.5 eV of the Fermi level the density of states, per eV and atom and averaged over about 0.1 eV, is highest (1.18) at the upper end of that range. Within 1.5 eV of the Fermi level it is lowest (0.57) at +0.30 eV.", "The remaining notes are on the crystal's structure and ground state.", "The magnetic order is undecided, since the lowest states are too close to rank with confidence. DFT often gives a metal weak moments that the real one lacks, so this one's may not be real."]}, "run_times": {"this_property": ["Our DFT code, r²SCAN single point with density of states (22 atoms, 135 k-points, 544-point k-mesh for the density of states, spin-polarised): 21 min on 16 vCPUs (Intel Xeon)."]}}